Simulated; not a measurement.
{"property": "binding of a point defect to a dislocation", "host": "W", "host_structure": "bcc", "dislocation": "1/2⟨111⟩ screw dislocation", "burgers_vector": "1/2⟨111⟩, 2.73 Å long", "line": "⟨111⟩", "defect": "P in place of W", "series": ["Substitutes for W, and its vacancy, at the 1/2⟨111⟩ screw dislocation in W, by defect", "P in place of W at the dislocations of W, by dislocation", "Substitutional P at the 1/2⟨111⟩ screw dislocation in bcc elements, by host"], "definition": "The defect's energy in the perfect crystal less that at its best place found at the core, each over the same cell without it, so that a positive value means attraction. The defect is defined by the atoms added and removed, and may take any shape.", "cell": "A periodic cell of 693 atoms, 8.2 Å long along the line, has two straight dislocations of opposite sign. Each lies 24 Å from the nearest other, and the cell was strained to cancel its mean normal stresses across the line, which leaves shear stresses of up to 0.2 GPa. One dislocation takes the defect.", "method": "Plane-wave PAW DFT in our DFT code, at 0 K, with no vibrations or spin–orbit coupling. Every run has a cutoff of 330 eV (the middle of its fade, and below the program's default for many elements), with our DFT code's larger frozen core for W, and Gaussian smearing of 0.25 eV. PBEsol relaxed the structures, at its own lattice. The values in r²SCAN and RPBE are single points on those, scaled to each one's own volume. Each supercell's energy follows our DFT code's search for lower electronic states, magnetic ones included. The reference is a perfect supercell of 216 atoms with the same length along the line. Forces are under 0.02 eV/Å, with the atoms over 11 Å across the line from the defect held, on a 1×1×2 k-mesh that is shifted by a quarter step. Half-shifted meshes of 2×2×8 and 3×3×8 in the two cells, run from the same moments with no new search, change PBEsol's binding by -0.04 eV, which is added to each method's value. They also decide between places within 0.08 eV.", "search": "At the core the learned potential PET-MAD made 22 relaxations, from unlike sites and from random leaps. DFT relaxed 5 structures: the lowest of those and some sites picked for their strain or bonding. The perfect crystal was searched likewise, with 2 in DFT.", "known_errors": "This kind of calculation narrowly missed its check against measurements. r²SCAN gave 9 of 13 bindings within a factor of 1.5 (median error 18%), while H in Al, N in Fe, O in Ta and Ag in Al were 36 to 70% too weak. Differences between like cases had 13 of 16 signs right, but a median error of 53%, where 50% was allowed. That covers only the hosts Al, Fe, Ni, Cu, Ag, Ta and W. In a test with embedded-atom potentials, this cell bound a vacancy 0% more strongly in W and 6% more strongly in Fe than a cell over twice as wide. In 5 DFT repeats, a line at least half as long again changed the binding by 0.015 eV (3%) on average. In 11 random cases, a search twice as wide and from another seed changed none by over 0.03 eV (3%). On nine bindings in Al, Cu, Mo and W, eight of them in smaller cells, r²SCAN in VASP differed by 0.012 eV (2%) on average, and by at most 0.035 eV (9%). On 27 in Al, Nb and Ta it differed by 0.029 eV (4%) on average, and most for Fe, whose moments differed too: by 0.12 eV (14%) in Ta, and by 0.23 eV in Nb, where our DFT code found no binding. In 58 tests of r²SCAN, PBEsol and RPBE on small cells, these settings gave forces within 0.5% of those at 600 eV with the default cores.", "binding_energy_eV": {"PBEsol": 1.15, "r²SCAN": 1.33, "RPBE": 1.17}, "agreement": "All find attraction. They span 0.18 eV, or 15% of their mean size.", "by_place": {"about": "PBEsol's binding at each unlike place that it relaxed, on the relaxations' mesh, plus the finer meshes' change of the best place's binding. So the other rows can be 0.1 eV off.", "columns": ["x from the core's middle (Å)", "y", "the clean site's volume (% over the crystal's)", "nearest atoms", "binding (eV)"], "rows": [[0.0, 1.6, 3.4, "10 W at 2.58–3.02 Å", 1.15], [2.8, 1.4, 1.4, "11 W at 2.54–3.07 Å", 0.85], [-14.2, -9.7, 0.1, "14 W at 2.70–3.19 Å", 0.03], [-12.9, -12.0, 0.1, "14 W at 2.70–3.18 Å", 0.02, "between the dislocations"]]}, "structures_in_PBEsol": {"about": "Of the main states. Atoms are given in Å from the guest, with z along the line, and at the core y normal to {110}. The crystal's nearest neighbours are 2.73 Å apart. A Löwdin charge depends on its basis, and suits only a comparison of the two places.", "clean_core": {"atoms_unlike_the_crystal's_by_common_neighbour_analysis_in_2.73_ang_of_line": {"other": 3}}, "at_the_core": {"ang_from_the_core's_middle": 1.6, "clean_site's_Voronoi_volume_percent_over_the_crystal's": 3.4, "nearest_atoms": "10 W at 2.58–3.02 Å", "ang_off_its_site": 0.15, "host_atoms_that_moved_over_0.3_bonds": 0, "Lowdin_charge_e": -0.14, "moment_added_to_the_cell_muB": 0.0, "atoms": ["P 0.00 0.00 0.00", "W -2.55 -0.14 -0.42", "W 2.57 -0.15 0.24", "W -1.27 2.04 1.01", "W 1.28 2.05 -1.12", "W 0.02 -0.14 -2.72", "W -0.05 -0.13 2.75", "W 1.27 -2.36 0.76", "W -1.25 -2.37 -0.90", "W 1.31 2.09 1.60", "W -1.30 2.11 -1.73", "W -1.34 -2.44 1.84", "W 1.36 -2.45 -1.99", "W -2.67 -0.17 2.33", "W 2.69 -0.17 -2.49", "W 2.64 -0.16 3.00"]}, "in_the_perfect_crystal": {"nearest_atoms": "14 W at 2.71–3.17 Å", "ang_off_its_site": 0.01, "host_atoms_that_moved_over_0.3_bonds": 0, "Lowdin_charge_e": -0.11, "moment_added_to_the_cell_muB": 0.0, "atoms": ["P 0.00 0.00 0.00", "W 2.55 0.00 0.90", "W -1.28 -2.21 0.90", "W -2.55 0.00 -0.91", "W -1.28 2.21 0.90", "W 1.28 2.21 -0.91", "W 1.28 -2.21 -0.91", "W 0.00 0.00 2.72", "W 0.00 0.00 -2.74", "W 1.29 2.23 1.83", "W -2.58 0.00 1.83", "W 1.29 -2.24 1.83", "W -1.29 2.23 -1.84", "W -1.29 -2.23 -1.84", "W 2.58 0.00 -1.84"]}}, "run_times": ["PBEsol relaxation of the host alone in the dipole's cell, with a search for lower electronic states, in our DFT code (693 atoms): 180 s on one H200.", "a search of a defect's sites and shapes, with the learned potential PET-MAD, 2 runs (216 to 693 atoms): 79 to 82 s each on 16 vCPUs (AMD EPYC).", "PBEsol relaxation of the defect in the dipole's cell, with a search for lower electronic states, in our DFT code, 5 runs (693 atoms): 162 to 185 s each on one H100.", "PBEsol single point of the host alone in the dipole's cell, on a finer mesh, in our DFT code (693 atoms): 131 s on one H100.", "PBEsol single point of the defect in the dipole's cell, on a finer mesh, in our DFT code (693 atoms): 141 s on one H100.", "r²SCAN single point of the defect in the dipole's cell, with a search for lower electronic states, in our DFT code (693 atoms): 251 s on one H100.", "r²SCAN single point of the host alone in the dipole's cell, with a search for lower electronic states, in our DFT code (693 atoms): 254 s on one H200.", "RPBE single point of the defect in the dipole's cell, with a search for lower electronic states, in our DFT code (693 atoms): 141 s on one H100.", "RPBE single point of the host alone in the dipole's cell, with a search for lower electronic states, in our DFT code (693 atoms): 140 s on one H200.", "PBEsol relaxation of the host alone in the perfect supercell, with a search for lower electronic states, in our DFT code (216 atoms): 1,036 s on 8 vCPUs (AMD EPYC).", "PBEsol relaxation of the defect in the perfect supercell, with a search for lower electronic states, in our DFT code, 2 runs (216 atoms): 1,435 to 1,462 s each on 8 vCPUs (Intel Xeon).", "PBEsol single point of the host alone in the perfect supercell, on a finer mesh, in our DFT code (216 atoms): 25 s on one H200.", "PBEsol single point of the defect in the perfect supercell, on a finer mesh, in our DFT code (216 atoms): 23 s on one H100.", "r²SCAN single point of the defect in the perfect supercell, with a search for lower electronic states, in our DFT code (216 atoms): 1,418 s on 8 vCPUs (AMD EPYC).", "r²SCAN single point of the host alone in the perfect supercell, with a search for lower electronic states, in our DFT code (216 atoms): 1,299 s on 8 vCPUs (AMD EPYC).", "RPBE single point of the defect in the perfect supercell, with a search for lower electronic states, in our DFT code (216 atoms): 1,084 s on 8 vCPUs (Intel Xeon).", "RPBE single point of the host alone in the perfect supercell, with a search for lower electronic states, in our DFT code (216 atoms): 767 s on 8 vCPUs (AMD EPYC)."]}